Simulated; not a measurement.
{"material": "amorphous Si₄₉Ta₃₃Mg₁₃Ti₅ oxide", "family": "silicate, aluminate and oxynitride glasses", "design": {"Al": 0, "Mg": 13, "Sr": 0, "La": 0, "Y": 0, "Sc": 0, "Ta": 33, "Ti": 5, "nitrogen": 0}, "nominal_atomic_percent": {"Si": 16.14, "Ta": 10.87, "Mg": 4.28, "Ti": 1.65, "O": 67.05}, "method": "One small cell of this glass, which a learned potential quenched from the melt. r²SCAN in the DFT code relaxed the atoms without spin, in a cell whose volume the potential had set, and HSE06 was run on the result. A gap lies between a cell's highest filled and lowest empty levels at Γ, so tail and defect states count. The formation energy is from the elements' crystals and O₂ and N₂ molecules, with no correction. The quench is many orders of magnitude faster than any real melt's, and the glass has no hydrogen or pores, so a deposited film may be denser or lighter. This composition may crystallise or unmix when it is really melted.", "check_against_measurements": "None of these values has been checked against measurements.", "atoms_in_the_cell": {"Mg": 3, "O": 56, "Si": 13, "Ta": 10, "Ti": 1}, "shows_crystalline_order": false, "formation_energy_ev_per_atom": -2.915, "r2scan_gap_ev": 4.069, "hse06_gap_ev": 5.23, "relaxation": {"converged": true, "steps": 11, "energy_change_ev": -0.267, "largest_force_left_ev_per_angstrom": 0.037}, "structure_from_the_learned_potential": {"cubic_cell_side_angstrom": 10.729, "positions_angstrom": {"Mg": [[1.776, 0.527, 8.841], [1.47, 5.72, 8.245], [2.988, 0.264, 5.797]], "O": [[7.597, 7.842, 4.291], [9.083, 8.148, 9.751], [2.445, 9.244, 5.016], [7.22, 10.07, 2.402], [0.95, 2.256, 2.238], [0.025, 10.144, 9.26], [7.075, 1.705, 3.469], [4.915, 0.186, 6.604], [0.615, 7.703, 8.375], [8.404, 0.818, 9.21], [10.246, 4.403, 1.434], [4.923, 5.853, 6.186], [4.923, 6.346, 8.744], [8.147, 7.608, 1.494], [7.191, 6.419, 10.102], [5.048, 9.417, 4.583], [8.856, 0.215, 4.407], [2.071, 10.11, 7.333], [9.236, 0.868, 1.926], [6.318, 4.13, 9.27], [4.726, 8.966, 1.922], [5.462, 0.906, 0.536], [4.611, 2.763, 6.635], [10.287, 9.012, 6.264], [2.822, 7.112, 7.344], [3.446, 6.915, 3.735], [1.109, 6.954, 5.405], [3.425, 0.901, 2.129], [0.288, 4.622, 4.084], [6.715, 8.979, 10.503], [9.452, 2.933, 5.913], [6.653, 4.16, 5.022], [5.118, 8.337, 7.031], [9.726, 8.524, 3.473], [4.463, 3.299, 3.666], [0.405, 4.326, 7.522], [10.674, 1.717, 10.389], [7.249, 9.603, 6.206], [0.85, 6.743, 2.563], [9.033, 3.262, 3.26], [4.984, 5.353, 0.414], [3.648, 2.973, 0.864], [2.266, 4.849, 9.818], [8.782, 3.351, 8.368], [2.813, 4.65, 5.203], [5.977, 1.612, 8.636], [8.866, 5.889, 3.222], [10.702, 1.62, 7.885], [7.019, 1.722, 6.235], [8.179, 2.816, 0.419], [2.461, 4.52, 2.466], [0.614, 8.23, 0.259], [2.754, 6.833, 0.863], [2.46, 1.675, 4.613], [2.1, 9.004, 2.283], [3.049, 0.799, 10.126]], "Si": [[7.801, 7.787, 10.658], [8.575, 7.446, 3.026], [10.627, 8.51, 9.591], [8.086, 0.543, 2.983], [9.844, 4.663, 2.999], [5.867, 5.579, 9.8], [9.983, 0.87, 9.174], [4.447, 6.904, 7.32], [10.111, 3.152, 7.395], [1.531, 7.718, 1.468], [5.66, 1.586, 7.075], [3.885, 1.366, 0.596], [5.657, 9.501, 6.08]], "Ta": [[10.036, 2.462, 1.288], [1.411, 8.464, 6.592], [1.776, 5.816, 4.064], [2.753, 2.463, 3.001], [4.653, 4.14, 5.34], [3.596, 8.726, 3.463], [7.865, 2.779, 4.859], [7.458, 2.601, 9.462], [3.148, 4.947, 0.663], [8.808, 9.186, 5.104]], "Ti": [[5.966, 9.959, 1.097]]}}, "structure_relaxed_by_dft": {"cubic_cell_side_angstrom": 10.729, "positions_angstrom": {"Mg": [[1.836, 0.463, 8.782], [1.523, 5.701, 8.279], [3.033, 0.195, 5.719]], "O": [[7.559, 7.891, 4.257], [9.062, 8.195, 9.667], [2.371, 9.184, 4.979], [7.169, 10.058, 2.459], [0.918, 2.27, 2.276], [0.069, 10.157, 9.271], [7.049, 1.685, 3.586], [4.94, 0.228, 6.651], [0.649, 7.704, 8.396], [8.442, 0.852, 9.132], [10.203, 4.394, 1.435], [4.942, 5.869, 6.15], [4.974, 6.409, 8.711], [8.25, 7.716, 1.465], [7.211, 6.456, 10.144], [4.929, 9.554, 4.586], [8.865, 0.18, 4.427], [2.12, 10.079, 7.27], [9.169, 0.884, 1.975], [6.426, 4.206, 9.171], [4.743, 8.87, 1.911], [5.394, 0.84, 0.6], [4.632, 2.789, 6.636], [10.288, 8.984, 6.301], [2.823, 7.064, 7.337], [3.42, 6.933, 3.7], [1.103, 6.929, 5.397], [3.362, 0.868, 2.167], [0.197, 4.662, 4.089], [6.729, 9.028, 10.498], [9.496, 2.944, 5.936], [6.683, 4.168, 5.056], [5.045, 8.378, 6.978], [9.747, 8.481, 3.555], [4.471, 3.311, 3.663], [0.549, 4.29, 7.473], [10.642, 1.719, 10.446], [7.226, 9.576, 6.165], [0.825, 6.72, 2.563], [8.982, 3.266, 3.244], [5.004, 5.318, 0.341], [3.601, 2.935, 0.893], [2.308, 4.771, 9.82], [8.943, 3.389, 8.414], [2.819, 4.651, 5.189], [5.955, 1.668, 8.705], [8.776, 5.9, 3.197], [0.068, 1.62, 7.924], [7.063, 1.798, 6.343], [8.155, 2.794, 0.381], [2.446, 4.518, 2.484], [0.539, 8.195, 0.274], [2.697, 6.774, 0.836], [2.493, 1.683, 4.627], [2.084, 8.977, 2.234], [3.016, 0.76, 10.145]], "Si": [[7.819, 7.848, 10.643], [8.561, 7.481, 3.026], [10.622, 8.525, 9.577], [8.032, 0.532, 3.039], [9.763, 4.682, 2.97], [5.909, 5.606, 9.752], [10.013, 0.884, 9.192], [4.451, 6.913, 7.274], [10.215, 3.152, 7.386], [1.503, 7.676, 1.454], [5.676, 1.617, 7.142], [3.832, 1.327, 0.626], [5.624, 9.541, 6.047]], "Ta": [[10.014, 2.456, 1.348], [1.421, 8.425, 6.57], [1.718, 5.756, 4.04], [2.741, 2.466, 3.008], [4.655, 4.143, 5.321], [3.552, 8.711, 3.411], [7.882, 2.802, 4.911], [7.533, 2.645, 9.403], [3.187, 4.917, 0.647], [8.821, 9.168, 5.121]], "Ti": [[5.948, 9.925, 1.127]]}}, "run_times": ["a learned potential's quench at 7 K/ps in LAMMPS, 4 melts to a run, 4 runs (399 to 401 atoms): 4,352 to 4,411 s each on 4 vCPUs (AMD EPYC).", "a learned potential's quench of 6 small cells in LAMMPS (79 atoms): 252 s on 4 vCPUs (AMD EPYC).", "r²SCAN relaxation, 6 runs (78 to 83 atoms): 34 to 137 s each on 16 vCPUs (AMD EPYC, Intel Xeon).", "r²SCAN single point, 6 runs (78 to 83 atoms): 6 to 26 s each on 16 vCPUs (AMD EPYC, Intel Xeon).", "HSE06 single point, 6 runs (78 to 83 atoms): 13 to 62 s each on 16 vCPUs (AMD EPYC, Intel Xeon)."]}